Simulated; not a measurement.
{"series": "Adsorption of AlEt3 on the bare nonpolar faces of hexagonal semiconductors", "what_changes": "the compound", "about": "These values are gathered from the members' own records, and the series may have further members that aren't given here. A pair of members is compared in the methods that have both. The methods disagree on it if two put it in opposite orders, each by more than any stated margin, and it's otherwise too close to tell if one is within that margin. Signs are counted likewise. A percentage is null where the mean size is within the margin. Agreement between methods doesn't show that they're right.", "quantities": [{"quantity": "adsorption energy, in eV", "methods_and_checks": ["Plane-wave PAW DFT, with one adsorbate in a periodic slab's cell. A learned potential proposed the poses, r²SCAN+rVV10 relaxed the best, and the other functionals took its lowest structure, which they relaxed again on metals and left as it was elsewhere, so another form may be lower in them. Each value is for the lowest structure found in which the adsorbate stays whole, counted from the clean slab and the free adsorbate, and is negative for binding. A member that reacted in every start, or in effect in its lowest structure, is missing. Reactions weren't searched for and no barrier was calculated, so a member with no remark on a lower product may be only metastable too. Members can also differ in their cell, as each one's coverage shows, and unlike surfaces in their slab's thickness and in how fully they're ended."], "members": [{"member": "bare AlN(10-10)", "note": "1.1 per nm²; Al bonded to the surface's N at 1.86 Å, with 1 Al–C bond much stretched; counted from the monomer, though its vapour can be largely dimers; the search also met a lower product of a reaction, at -4.03 eV in r²SCAN+rVV10; its class is unchecked against measurements; its own record has a doubt", "r²SCAN+rVV10": -3.55, "rev-vdW-DF2": -3.16, "RPBE-D3": -3.19, "HSE06-D3": -3.88, "ωB97M-V": -3.67}, {"member": "bare GaN(10-10)", "note": "1.0 per nm²; Al bonded to the surface's N at 1.90 Å; counted from the monomer, though its vapour can be largely dimers; the search also met a lower product of a reaction, at -3.83 eV in r²SCAN+rVV10; its class is unchecked against measurements", "r²SCAN+rVV10": -2.9, "rev-vdW-DF2": -2.44, "RPBE-D3": -2.34, "HSE06-D3": -3.07, "ωB97M-V": -2.96}, {"member": "bare wurtzite ZnO(10-10)", "note": "0.7 per nm²; Al bonded to the surface's O at 1.81 Å; counted from the monomer, though its vapour can be largely dimers; its class is unchecked against measurements", "r²SCAN+rVV10": -2.96, "rev-vdW-DF2": -2.46, "RPBE-D3": -2.71, "HSE06-D3": -2.96, "ωB97M-V": -2.93}], "agreement": {"margin": 0.05, "all methods": {"on_each_member's_sign": {"agree": 3, "disagree": 0}, "on_each_pair's_order": {"agree": 2, "disagree": 1}}, "rev-vdW-DF2 against r²SCAN+rVV10": {"on_each_member's_sign": {"agree": 3, "disagree": 0}, "on_each_pair's_order": {"agree": 2, "disagree": 0, "too_close_to_tell": 1}, "mean_difference": 0.45, "mean_absolute_difference_as_percent_of_the_mean_size": 14.3, "mean_absolute_difference_in_changes_between_members_as_percent_of_their_mean_size": 16.9}, "RPBE-D3 against r²SCAN+rVV10": {"on_each_member's_sign": {"agree": 3, "disagree": 0}, "on_each_pair's_order": {"agree": 3, "disagree": 0}, "mean_difference": 0.39, "mean_absolute_difference_as_percent_of_the_mean_size": 12.4, "mean_absolute_difference_in_changes_between_members_as_percent_of_their_mean_size": 47.7}, "HSE06-D3 against r²SCAN+rVV10": {"on_each_member's_sign": {"agree": 3, "disagree": 0}, "on_each_pair's_order": {"agree": 2, "disagree": 1}, "mean_difference": -0.167, "mean_absolute_difference_as_percent_of_the_mean_size": 5.3, "mean_absolute_difference_in_changes_between_members_as_percent_of_their_mean_size": 50.8}, "ωB97M-V against r²SCAN+rVV10": {"on_each_member's_sign": {"agree": 3, "disagree": 0}, "on_each_pair's_order": {"agree": 2, "disagree": 0, "too_close_to_tell": 1}, "mean_difference": -0.05, "mean_absolute_difference_as_percent_of_the_mean_size": 2.2, "mean_absolute_difference_in_changes_between_members_as_percent_of_their_mean_size": 23.1}}}]}